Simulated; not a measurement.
{"formula": "RbLa2NbO6", "space_group": "C2/m", "property": "phonon spectrum", "method": {"name": "harmonic phonons by finite displacements in r²SCAN", "program": "The DFT code for the forces and phonopy 4.13 for the interpolation, with our own scripts for the force constants and sums", "known_error": "In our tests of r²SCAN on insulators without moments, the highest optical frequency at Γ, without any longitudinal shift, was typically 1.3% from the measured one (91 crystals) and the entropy at 298 K 1.2% (62), with nine in ten within about 6 and 4%, but one soft polar mode was 30% too low."}, "notes": ["The force constants are from frozen waves at 6 distinct wavevectors, on a superlattice that is at least 11 Å across.", "The LO–TO splitting is from Born charges and ε∞ found by perturbation theory with r²SCAN.", "The optical frequencies at Γ are without the shift of the longitudinal modes.", "The sums over the modes are given whether or not the crystal survives to each temperature, and leave out anharmonicity and thermal expansion.", "An instability between the calculated wavevectors could be missed, as could a weak one to a uniform strain.", "The Debye temperature is that of a Debye spectrum with the same mean frequency, and can lie far from the usual one, which rests on the sound waves.", "The dispersion's lines are in the reciprocal axes of the conventional cell, and run from Γ up to the wave that doubles the primitive cell. A point with * is interpolated, which is least sure for the lowest branches, and can make a real mode imaginary. At ζ = 0 the longitudinal modes have their shift for that direction.", "Wavevectors q are in the reciprocal axes of the conventional cell.", "The remaining notes are on the crystal's structure and ground state.", "In a wide-gap oxide of Ti, V, Nb, Ta, Mo or W, the gap in r²SCAN is typically 0 to 15% below the measured edge of absorption, by our tests."], "values": {"has_imaginary_modes": false, "highest_frequency_cm-1": 828, "optical_frequencies_at_gamma_cm-1": [82, 84, 87, 94, 100, 102, 104, 115, 119, 121, 129, 133, 140, 141, 147, 150, 165, 169, 174, 180, 187, 197, 206, 207, 214, 216, 227, 229, 262, 273, 296, 298, 311, 315, 324, 342, 350, 359, 365, 372, 379, 402, 412, 451, 466, 467, 481, 494, 505, 545, 546, 555, 568, 689, 698, 782, 788], "highest_longitudinal_frequency_at_gamma_cm-1": 828, "frequencies_at_zone_boundary_cm-1": {"q = (0, 0, 1/2)": [40, 49, 59, 64, 75, 84, 87, 87, 106, 114, 115, 118, 120, 128, 134, 138, 142, 146, 154, 157, 168, 181, 183, 184, 194, 210, 216, 224, 224, 230, 241, 271, 277, 286, 291, 306, 311, 329, 343, 353, 357, 357, 383, 400, 403, 423, 452, 467, 482, 493, 513, 527, 544, 547, 548, 580, 689, 720, 782, 827], "q = (1, 0, 0)": [55, 61, 70, 78, 82, 88, 97, 99, 102, 104, 116, 120, 123, 124, 136, 137, 138, 139, 159, 167, 178, 179, 179, 187, 193, 196, 196, 221, 231, 239, 244, 264, 278, 279, 296, 307, 312, 327, 341, 346, 353, 367, 379, 411, 423, 433, 443, 467, 474, 475, 505, 525, 544, 546, 595, 643, 672, 718, 785, 788], "q = (1, 0, 1/2)": [65, 66, 74, 75, 78, 85, 94, 100, 100, 101, 118, 119, 120, 128, 128, 132, 145, 148, 165, 166, 171, 172, 180, 191, 195, 207, 208, 219, 221, 238, 244, 247, 279, 285, 303, 308, 312, 332, 338, 352, 365, 366, 385, 397, 418, 430, 440, 474, 475, 479, 491, 532, 542, 547, 586, 612, 679, 726, 791, 792], "q = (1/2, 1/2, 1/2)": [73, 74, 77, 81, 89, 92, 94, 98, 101, 104, 109, 113, 115, 131, 134, 141, 153, 154, 159, 166, 172, 173, 174, 193, 200, 207, 225, 227, 240, 243, 262, 263, 299, 303, 310, 321, 335, 339, 342, 356, 375, 378, 395, 408, 412, 429, 447, 456, 463, 474, 513, 515, 536, 554, 606, 610, 670, 693, 783, 791], "q = (1/2, 1/2, 0)": [74, 77, 80, 83, 86, 89, 93, 95, 102, 107, 109, 114, 120, 127, 139, 140, 150, 153, 162, 164, 170, 174, 176, 192, 204, 204, 222, 227, 240, 244, 256, 263, 285, 305, 309, 323, 338, 339, 359, 360, 370, 383, 388, 397, 417, 420, 451, 455, 466, 469, 513, 516, 539, 557, 602, 625, 671, 693, 781, 785]}, "dispersion_cm-1": {"(ζ, 0, 0)": {"ζ = 0": [0, 0, 0, 82, 84, 87, 94, 100, 102, 104, 115, 119, 121, 129, 133, 140, 141, 147, 150, 165, 171, 174, 187, 197, 205, 206, 207, 214, 216, 229, 236, 262, 273, 298, 311, 315, 319, 342, 348, 350, 359, 365, 379, 401, 412, 429, 451, 467, 469, 481, 505, 530, 545, 546, 555, 647, 689, 709, 782, 788], "ζ = 1/2*": [32, 34, 70, 80, 81, 85, 94, 95, 108, 109, 113, 116, 118, 130, 131, 134, 141, 142, 159, 163, 175, 183, 185, 191, 196, 201, 201, 220, 223, 236, 238, 260, 273, 287, 304, 315, 326, 328, 345, 348, 352, 365, 379, 411, 415, 428, 448, 467, 470, 479, 511, 519, 544, 546, 578, 646, 679, 715, 784, 788], "ζ = 1": [55, 61, 70, 78, 82, 88, 97, 99, 102, 104, 116, 120, 123, 124, 136, 137, 138, 139, 159, 167, 178, 179, 179, 187, 193, 196, 196, 221, 231, 239, 244, 264, 278, 279, 296, 307, 312, 327, 341, 346, 353, 367, 379, 411, 423, 433, 443, 467, 474, 475, 505, 525, 544, 546, 595, 643, 672, 718, 785, 788]}, "(0, ζ, 0)": {"ζ = 0": [0, 0, 0, 82, 84, 87, 94, 100, 103, 104, 115, 119, 121, 129, 133, 140, 145, 150, 153, 165, 169, 174, 180, 197, 198, 206, 207, 214, 216, 227, 231, 262, 296, 298, 300, 311, 323, 324, 342, 359, 365, 372, 379, 402, 412, 435, 451, 466, 476, 481, 494, 505, 546, 555, 568, 661, 689, 698, 782, 788], "ζ = 1/2*": [64, 74, 77, 79, 91, 95, 97, 101, 103, 106, 109, 111, 123, 128, 135, 138, 148, 155, 157, 166, 168, 170, 182, 192, 199, 209, 223, 230, 234, 251, 254, 262, 288, 298, 309, 326, 339, 342, 355, 358, 378, 382, 385, 396, 417, 420, 449, 455, 466, 470, 512, 515, 539, 556, 599, 630, 675, 689, 781, 785], "ζ = 1": [55, 61, 70, 78, 82, 88, 97, 99, 102, 104, 116, 120, 123, 124, 136, 137, 138, 139, 159, 167, 178, 179, 179, 187, 193, 196, 196, 221, 231, 239, 244, 264, 278, 279, 296, 307, 312, 327, 341, 346, 353, 367, 379, 411, 423, 433, 443, 467, 474, 475, 505, 525, 544, 546, 595, 643, 672, 718, 785, 788]}, "(0, 0, ζ)": {"ζ = 0": [0, 0, 0, 82, 84, 88, 94, 102, 104, 104, 115, 119, 122, 129, 140, 141, 142, 147, 150, 165, 174, 174, 187, 194, 197, 206, 207, 214, 216, 229, 239, 262, 273, 296, 298, 311, 315, 325, 342, 350, 359, 365, 379, 386, 412, 419, 451, 467, 481, 492, 505, 535, 545, 546, 555, 575, 689, 722, 782, 827], "ζ = 1/4*": [24, 27, 46, 76, 78, 83, 87, 95, 106, 116, 117, 121, 122, 123, 135, 141, 142, 145, 152, 161, 170, 180, 185, 188, 195, 208, 209, 219, 223, 233, 235, 266, 274, 294, 296, 311, 311, 326, 343, 351, 359, 361, 381, 392, 409, 421, 452, 467, 481, 492, 508, 532, 544, 547, 551, 578, 689, 721, 782, 827], "ζ = 1/2": [40, 49, 59, 64, 75, 84, 87, 87, 106, 114, 115, 118, 120, 128, 134, 138, 142, 146, 154, 157, 168, 181, 183, 184, 194, 210, 216, 224, 224, 230, 241, 271, 277, 286, 291, 306, 311, 329, 343, 353, 357, 357, 383, 400, 403, 423, 452, 467, 482, 493, 513, 527, 544, 547, 548, 580, 689, 720, 782, 827]}}, "density_of_states": {"bin_width_cm-1": 50, "percent_of_modes": [1, 12, 16, 12, 10, 5, 9, 7, 6, 6, 4, 3, 2, 2, 1, 3, 0]}, "mean_frequency_cm-1": 297, "mean_frequency_by_element_cm-1": {"Rb": 105, "La": 136, "Nb": 272, "O": 387}, "debye_temperature_of_the_mean_frequency_K": 570, "widest_gap_cm-1": 49, "branch_groups": [{"branches": 56, "range_cm-1": [0, 661], "kinetic_energy_percent": {"O": 58, "La": 21, "Rb": 11}}, {"branches": 2, "range_cm-1": [670, 732], "kinetic_energy_percent": {"O": 85, "Nb": 14}}, {"branches": 2, "range_cm-1": [781, 828], "kinetic_energy_percent": {"O": 92}}], "zero_point_energy_meV_per_atom": 55.2, "vibrational_free_energy_meV_per_atom": {"50 K": 55, "100 K": 53, "200 K": 40, "298 K": 19, "600 K": -83, "1000 K": -275}, "vibrational_entropy_J_per_K_mol_atoms": {"50 K": 2.1, "100 K": 7.1, "200 K": 16.6, "298 K": 24.2, "600 K": 39.7, "1000 K": 52.0}, "isochoric_heat_capacity_J_per_K_mol_atoms": {"50 K": 4.5, "100 K": 10.3, "200 K": 17.2, "298 K": 20.4, "600 K": 23.6, "1000 K": 24.4}, "isochoric_specific_heat_at_298_K_J_per_g_K": 0.37, "mean_on_site_force_constant_N_per_m": {"Rb": 64, "La": 189, "Nb": 605, "O": 170}, "rms_displacement_along_one_axis_at_298_K_Å": {"Rb": 0.103, "La": 0.072, "Nb": 0.066, "O": 0.091}, "rms_displacement_along_one_axis_at_0_K_Å": {"Rb": 0.046, "La": 0.033, "Nb": 0.033, "O": 0.059}, "rms_displacement_by_axis_at_298_K_Å": {"Rb": {"a": 0.092, "b": 0.098, "c": 0.116}, "La": {"a": 0.073, "b": 0.07, "c": 0.074}, "Nb": {"a": 0.067, "b": 0.066, "c": 0.065}, "O": {"a": 0.09, "b": 0.088, "c": 0.098}}}, "structure": {"cell": {"a": 12.926, "b": 5.825, "c": 8.966, "beta": 106.24}, "sites": [["Rb", "4i", 0.1182, 0, 0.4779], ["La", "4i", 0.1303, 0, 0.9306], ["La", "4i", 0.4125, 0, 0.7957], ["Nb", "4i", 0.3411, 0, 0.2928], ["O", "4g", 0, 0.2518, 0], ["O", "4i", 0.3303, 0, 0.4926], ["O", "8j", 0.0513, 0.2728, 0.7149], ["O", "8j", 0.2364, 0.2305, 0.1694]], "relaxed_in": "r²SCAN", "starting_structure": "a guess, made by putting other elements into another crystal's structure, and relaxing or resizing it with learned potentials"}, "ground_state": {"method": "r²SCAN", "program": "dft", "energy_above_hull_meV_per_atom": 0, "magnetic_order": "none"}, "notes_on_the_results": {"notes": ["The zone's boundary is listed only where a wave doubles the cell. The softest mode there has 66% of its kinetic energy on La, 16% on O and 14% on Nb, and moves the atoms mostly along a. La moves furthest."]}, "run_times": {"this_property": ["r²SCAN single point (20 atoms, 48 k-points): 17 s on 4 vCPUs (Intel Xeon).", "r²SCAN single point, 150 runs: from 7 s (20 atoms, 48 k-points) to 54 s (40 atoms, 24 k-points) on 16 vCPUs, summing to 59 min.", "r²SCAN DFPT permittivity and Born charges with their ground state (20 atoms, 30 k-points, further k-points of its own for the field's response): 23 s on 16 vCPUs (Intel Xeon).", "phonopy, phonon spectrum and thermal properties from given force constants (20 atoms): 7 s on 4 vCPUs (AMD EPYC).", "phonopy, phonon density of states from given force constants (20 atoms): 4 s on 4 vCPUs (AMD EPYC).", "phonopy, phonon dispersion from given force constants (20 atoms): 2 s on 4 vCPUs (AMD EPYC).", "Together these used 16 vCPU-hours."]}}